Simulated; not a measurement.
{"formula": "Eu2BiVO6", "space_group": "Cmc2_1", "property": "effective masses", "method": {"name": "r²SCAN without spin–orbit coupling or phonons, as the bare bands' conductivity masses, averaged over each edge's carriers at 300 K", "program": "The DFT code and BoltzTraP2 26.3.1"}, "notes": ["A carrier's mass is the harmonic mean over directions.", "The distance to the next band is the least at one k-point, among the states within 0.1 eV of the edge.", "A density-of-states mass is that of one band with both spins which would hold as many carriers.", "The moments are held in their order, which a real crystal may have lost at 300 K. Another order, even of nearly the same energy, can halve or double a heavy mass.", "r²SCAN puts europium's filled 4f states too high, so the holes here may be theirs where a real crystal's aren't.", "Coordinates of k are in the reciprocal axes of the conventional cell.", "The remaining notes are on the crystal's structure and ground state.", "r²SCAN can make the volume of a compound of divalent Eu 5% too small.", "r²SCAN puts europium's filled 4f states too high, so the real gap may be much wider than r²SCAN's.", "r²SCAN can choose the wrong magnetic order, or give one to a crystal that really has none."], "caution": "Some of these results are doubtful; see the notes after them.", "structure": {"cell": {"a": 9.21, "b": 12.011, "c": 5.661}, "sites": [["Eu", "8b", 0.1929, 0.1088, 0], ["Bi", "4a", 0, 0.4112, 0.0212], ["V", "4a", 0, 0.1859, 0.4511], ["O", "4a", 0, 0.0508, 0.3306], ["O", "4a", 0, 0.1904, 0.7586], ["O", "8b", 0.1471, 0.4942, 0.7592], ["O", "8b", 0.1528, 0.2488, 0.3272]], "relaxed_in": "r²SCAN", "starting_structure": "a guess, made by putting other elements into another crystal's structure, and relaxing or resizing it with learned potentials"}, "values": {"electron_mass_mₑ": 12, "electron_masses_by_direction_mₑ": {"along c": 7.3, "along a": 16, "along b": 22}, "electron_density_of_states_mass_mₑ": 5.7, "effective_density_of_conduction_states_at_300_K_per_cm3": 3.4e+20, "conduction_bottom_at": "Γ", "distance_to_the_next_conduction_band_of_its_spin_eV": 0.01, "distance_to_the_conduction_bottom_of_the_other_spin_eV": 0.42, "hole_mass_mₑ": 13, "hole_masses_by_direction_mₑ": {"along c": 7.9, "along b": 19, "along a": 19}, "hole_density_of_states_mass_mₑ": 5.6, "effective_density_of_valence_states_at_300_K_per_cm3": 3.3e+20, "valence_top_at": "zone-boundary point k = (0, 1, 0)", "distance_to_the_next_valence_band_of_its_spin_eV": 0.0, "distance_to_the_valence_top_of_the_other_spin_eV": "over 3"}, "ground_state": {"method": "r²SCAN", "program": "dft", "energy_above_hull_meV_per_atom": 52, "magnetic_order": "ferromagnetic"}, "notes_on_the_results": {"notes": ["Holes, whose edge lies at the zone-boundary point k = (0, 1, 0): 7.89 mₑ along c, 18.6 along b and 18.9 along a, with a harmonic mean of 12.8. Their density-of-states mass, that of one band with both spins which would hold as many carriers as all their valleys do, is 5.58 mₑ. At the edge's own wavevector, the next band of its spin lies 0.06 eV lower. Among the states within 0.1 eV of the edge, that vertical distance falls to zero. The other spin's edge lies about 3.10 eV lower.", "The gap of these bands, 0.13 eV, is well under HSE06's, 1.00, so their edges may be other states than the real ones, or have other shapes.", "The real crystal may be a metal, without these band edges."], "on_the_method": {"known_error": "We have no test on magnets or on bands as narrow as its electrons' and holes', whose masses depend strongly on the functional, and whose real carriers often hop as small polarons."}}, "run_times": {"this_property": ["r²SCAN single point with band energies, 4 runs (20 atoms, 120 k-points, spin-polarised): from 66 s (bands at 42 k-points) to 6.7 min (bands at 320 k-points) on 16 vCPUs (Intel Xeon), summing to 12 min.", "BoltzTraP2, band interpolation and Boltzmann transport (20 atoms, 33 bands, 130 irreducible k-points): 10 s on 4 vCPUs (AMD EPYC).", "Together these used 3.3 vCPU-hours."]}}